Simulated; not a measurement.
{"series": "On Co(0001) with an adatom, one Co atom takes 1 of an anionic ligand", "what_changes": "the ligand", "about": "These values are gathered from the members' own records, and the series may have further members that aren't given here. A pair of members is compared in the methods that have both. The methods disagree on it if two put it in opposite orders, each by more than any stated margin, and it's otherwise too close to tell if one is within that margin. Signs are counted likewise. A percentage is null where the mean size is within the margin. Agreement between methods doesn't show that they're right.", "quantities": [{"quantity": "the energy to take up the last ligand from its acid, in eV", "methods_and_checks": ["A model of a step in thermal atomic layer etching. Materials and reagents are varied systematically, so this pair needn't be a known or workable etch. Each value is the energy of its equation's right side less the left, so a large positive one is a very unfavourable step. What isn't in square brackets is a gas. Each gas is the one written molecule, though some would condense or form dimers, as those of Al and Ga do strongly. Plane-wave PAW DFT, with no zero-point terms. Learned potentials proposed the structures, r²SCAN+rVV10 converged them, and any other method is a single point on those. RPBE has no dispersion term, so can put a state that dispersion binds, as it does a large adsorbed molecule, far too high. This sort of step hasn't been checked against measurements on surfaces."], "members": [{"member": "CH₃COO", "note": "[surface] + CH₃COOH → [Co with 1 CH₃COO] + 0.5 H₂. Its own record lists a doubt.", "r²SCAN+rVV10": -1.84, "rev-vdW-DF2": -1.34, "RPBE": -0.54}, {"member": "HCOO", "note": "[surface] + HCOOH → [Co with 1 HCOO] + 0.5 H₂. By a learned potential, the surface with 1 HCOO on its Co atom is metastable by about 0.7 eV.", "r²SCAN+rVV10": -1.76, "rev-vdW-DF2": -1.28, "RPBE": -0.72}, {"member": "Me₂amd", "note": "[surface] + H(Me₂amd) → [Co with 1 Me₂amd] + 0.5 H₂. Me₂amd is N,N'-dimethylacetamidinate. By a learned potential, the surface with 1 Me₂amd on its Co atom is metastable by about 0.5 eV.", "r²SCAN+rVV10": -1.79, "rev-vdW-DF2": -1.46, "RPBE": -0.08}, {"member": "acac", "note": "[surface] + Hacac → [Co with 1 acac] + 0.5 H₂. acac is acetylacetonate. By a learned potential, the surface with 1 acac on its Co atom is metastable by about 0.7 eV.", "r²SCAN+rVV10": -1.94, "rev-vdW-DF2": -1.34, "RPBE": -0.54}, {"member": "hfac", "note": "[surface] + Hhfac → [Co with 1 hfac] + 0.5 H₂. A ligand's carbon atoms bond to the terrace. The surface has reduced one hfac or more, by their Bader charges. hfac is hexafluoroacetylacetonate. By a learned potential, the surface with 1 hfac on its Co atom is metastable by about 0.5 eV.", "r²SCAN+rVV10": -2.34, "rev-vdW-DF2": -1.4, "RPBE": 0.75}, {"member": "tfac", "note": "[surface] + Htfac → [Co with 1 tfac] + 0.5 H₂. A ligand's carbon atoms bond to the terrace. The surface has reduced one tfac or more, by their Bader charges. tfac is trifluoroacetylacetonate.", "r²SCAN+rVV10": -1.99, "rev-vdW-DF2": -1.14, "RPBE": 0.87}], "agreement": {"margin": 0.03, "rev-vdW-DF2 against r²SCAN+rVV10": {"on_each_member's_sign": {"agree": 6, "disagree": 0}, "on_each_pair's_order": {"agree": 6, "disagree": 7, "too_close_to_tell": 2}, "mean_difference": 0.617, "mean_absolute_difference_as_percent_of_the_mean_size": 31.7, "mean_absolute_difference_in_changes_between_members_as_percent_of_their_mean_size": 118.3}, "RPBE against r²SCAN+rVV10": {"on_each_member's_sign": {"agree": 4, "disagree": 2}, "on_each_pair's_order": {"agree": 3, "disagree": 10, "too_close_to_tell": 2}, "mean_difference": 1.9, "mean_absolute_difference_as_percent_of_the_mean_size": 97.8, "mean_absolute_difference_in_changes_between_members_as_percent_of_their_mean_size": 423.3}}}, {"quantity": "the energy for the atom to leave with its ligands, in eV", "methods_and_checks": ["A model of a step in thermal atomic layer etching. Materials and reagents are varied systematically, so this pair needn't be a known or workable etch. Each value is the energy of its equation's right side less the left, so a large positive one is a very unfavourable step. What isn't in square brackets is a gas. Each gas is the one written molecule, though some would condense or form dimers, as those of Al and Ga do strongly. Plane-wave PAW DFT, with no zero-point terms. Learned potentials proposed the structures, r²SCAN+rVV10 converged them, and any other method is a single point on those. RPBE has no dispersion term, so can put a state that dispersion binds, as it does a large adsorbed molecule, far too high. This sort of step hasn't been checked against measurements on surfaces."], "members": [{"member": "CH₃COO", "note": "[Co with 1 CH₃COO] → [flat surface] + Co(CH₃COO). Its own record lists a doubt.", "r²SCAN+rVV10": 4.59, "rev-vdW-DF2": 4.17, "RPBE": 3.03}, {"member": "HCOO", "note": "[Co with 1 HCOO] → [flat surface] + Co(HCOO). By a learned potential, the surface with 1 HCOO on its Co atom is metastable by about 0.7 eV.", "r²SCAN+rVV10": 4.51, "rev-vdW-DF2": 4.12, "RPBE": 3.2}, {"member": "Me₂amd", "note": "[Co with 1 Me₂amd] → [flat surface] + Co(Me₂amd). By a learned potential, the surface with 1 Me₂amd on its Co atom is metastable by about 0.5 eV.", "r²SCAN+rVV10": 4.7, "rev-vdW-DF2": 4.29, "RPBE": 2.65}, {"member": "hfac", "note": "[Co with 1 hfac] → [flat surface] + Co(hfac). A ligand's carbon atoms bond to the terrace. The surface has reduced one hfac or more, by their Bader charges. By a learned potential, the surface with 1 hfac on its Co atom is metastable by about 0.5 eV.", "r²SCAN+rVV10": 4.05, "rev-vdW-DF2": 3.18, "RPBE": 0.79}, {"member": "tfac", "note": "[Co with 1 tfac] → [flat surface] + Co(tfac). A ligand's carbon atoms bond to the terrace. The surface has reduced one tfac or more, by their Bader charges.", "r²SCAN+rVV10": 3.92, "rev-vdW-DF2": 3.12, "RPBE": 0.87}]}, {"quantity": "the energy of the whole removal from this site, in eV", "methods_and_checks": ["A model of a step in thermal atomic layer etching. Materials and reagents are varied systematically, so this pair needn't be a known or workable etch. Each value is the energy of its equation's right side less the left, so a large positive one is a very unfavourable step. What isn't in square brackets is a gas. Each gas is the one written molecule, though some would condense or form dimers, as those of Al and Ga do strongly. Plane-wave PAW DFT, with no zero-point terms. Learned potentials proposed the structures, r²SCAN+rVV10 converged them, and any other method is a single point on those. RPBE has no dispersion term, so can put a state that dispersion binds, as it does a large adsorbed molecule, far too high. This sort of step hasn't been checked against measurements on surfaces."], "members": [{"member": "CH₃COO", "note": "[surface] + CH₃COOH → [flat surface] + Co(CH₃COO) + 0.5 H₂. Its own record lists a doubt.", "r²SCAN+rVV10": 2.75, "rev-vdW-DF2": 2.83, "RPBE": 2.49}, {"member": "HCOO", "note": "[surface] + HCOOH → [flat surface] + Co(HCOO) + 0.5 H₂.", "r²SCAN+rVV10": 2.75, "rev-vdW-DF2": 2.84, "RPBE": 2.49}, {"member": "Me₂amd", "note": "[surface] + H(Me₂amd) → [flat surface] + Co(Me₂amd) + 0.5 H₂.", "r²SCAN+rVV10": 2.9, "rev-vdW-DF2": 2.83, "RPBE": 2.57}, {"member": "hfac", "note": "[surface] + Hhfac → [flat surface] + Co(hfac) + 0.5 H₂.", "r²SCAN+rVV10": 1.71, "rev-vdW-DF2": 1.79, "RPBE": 1.54}, {"member": "tfac", "note": "[surface] + Htfac → [flat surface] + Co(tfac) + 0.5 H₂.", "r²SCAN+rVV10": 1.92, "rev-vdW-DF2": 1.98, "RPBE": 1.73}]}, {"quantity": "the energy of the whole removal from the bulk crystal, in eV", "methods_and_checks": ["A model of a step in thermal atomic layer etching. Materials and reagents are varied systematically, so this pair needn't be a known or workable etch. Each value is the energy of its equation's right side less the left, so a large positive one is a very unfavourable step. What isn't in square brackets is a gas. Each gas is the one written molecule, though some would condense or form dimers, as those of Al and Ga do strongly. Plane-wave PAW DFT, with no zero-point terms. Learned potentials proposed the structures, r²SCAN+rVV10 converged them, and any other method is a single point on those. RPBE has no dispersion term, so can put a state that dispersion binds, as it does a large adsorbed molecule, far too high. This sort of step hasn't been checked against measurements on surfaces."], "members": [{"member": "CH₃COO", "note": "[Co's share of the crystal] + CH₃COOH → Co(CH₃COO) + 0.5 H₂. Its own record lists a doubt.", "r²SCAN+rVV10": 3.6, "rev-vdW-DF2": 3.9, "RPBE": 3.33}, {"member": "HCOO", "note": "[Co's share of the crystal] + HCOOH → Co(HCOO) + 0.5 H₂.", "r²SCAN+rVV10": 3.6, "rev-vdW-DF2": 3.91, "RPBE": 3.33}, {"member": "Me₂amd", "note": "[Co's share of the crystal] + H(Me₂amd) → Co(Me₂amd) + 0.5 H₂.", "r²SCAN+rVV10": 3.76, "rev-vdW-DF2": 3.91, "RPBE": 3.42}, {"member": "hfac", "note": "[Co's share of the crystal] + Hhfac → Co(hfac) + 0.5 H₂.", "r²SCAN+rVV10": 2.56, "rev-vdW-DF2": 2.86, "RPBE": 2.39}, {"member": "tfac", "note": "[Co's share of the crystal] + Htfac → Co(tfac) + 0.5 H₂.", "r²SCAN+rVV10": 2.78, "rev-vdW-DF2": 3.06, "RPBE": 2.58}]}]}